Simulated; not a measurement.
{"formula": "Ti3Mo3Sb2", "space_group": "R32", "property": "Bader charges", "method": {"name": "r²SCAN, with Bader's analysis of the density", "program": "our DFT code", "known_error": "In our tests on over 100 crystals, our DFT code's and VASP's mean charges of an element differed by 0.01 e in the median, and by about 0.3 e at most, in perchlorates, where our DFT code's match a calculation with all the electrons."}, "notes": ["A Bader charge is not an oxidation state: in a salt it's usually smaller, and in an alloy it also counts how the atoms share the space.", "Our own script averages the atoms' charges, and gives any maximum of the density on a bond between two like atoms of a non-metal or metalloid to those atoms.", "Electrons between the atoms, as in an electride, count as an atom's unless the density has a maximum there.", "The values leave out spin–orbit coupling."], "structure": {"cell": {"a": 7.227, "c": 8.84}, "sites": [["Ti", "9d", 0.7428, 0, 0], ["Mo", "9e", 0.2463, 0, 0.5], ["Sb", "6c", 0, 0, 0.2418]], "relaxed_in": "r²SCAN", "starting_structure": "a guess, made by putting other elements into another crystal's structure, and relaxing or resizing it with learned potentials"}, "values": {"mean_charges_e": {"Ti": 1.15, "Mo": -0.4, "Sb": -1.12}, "mean_basin_volumes_Å3": {"Ti": 10.6, "Mo": 18.6, "Sb": 22.8}}, "ground_state": {"method": "r²SCAN", "program": "our DFT code", "energy_above_hull_meV_per_atom": 7, "magnetic_order": "none"}, "run_times": {"this_property": ["Our DFT code, r²SCAN single point with Bader charges (8 atoms, 686 k-points): 29 s on 4 vCPUs (AMD EPYC)."]}}